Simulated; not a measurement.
{"series": "Pairs of As on a site of Si with a defect between the sites in 4H-SiC, at the charge 0", "what_changes": "the partner", "about": "These values are gathered from the members' own records, and the series may have further members that aren't given here. A pair of members is compared in the methods that have both. The methods disagree on it if two put it in opposite orders, each by more than any stated margin, and it's otherwise too close to tell if one is within that margin. Signs are counted likewise. A percentage is null where the mean size is within the margin. Agreement between methods doesn't show that they're right.", "quantities": [{"quantity": "the relaxation volume, in Å³", "methods_and_checks": ["Plane-wave PAW DFT, from supercells' stresses, with each method on its own lattice. Against measurements, and as a share of their mean size, HSE06 missed the volumes of 12 dopants in Si, Ge, GaAs and diamond by 20% on average, the pressure shifts of 16 levels in Si, Ge, GaAs and InP by 19%, and the traceless dipoles of 6 defects in Si and diamond by 26%, with every clear sign right. Most of those levels' shifts are largely the band's own. No other host was checked, and so no oxide or nitride."], "members": [{"member": "an interstitial C", "HSE06": 13.7, "DD-r²SCAN": 13.8, "r²SCAN": 14.1}, {"member": "an interstitial F", "HSE06": 10.3, "DD-r²SCAN": 10.4, "r²SCAN": 10.8}, {"member": "an interstitial H", "HSE06": 4.4, "DD-r²SCAN": 4.4, "r²SCAN": 4.6}, {"member": "an interstitial N", "HSE06": 11.9, "DD-r²SCAN": 11.9, "r²SCAN": 12.3}], "agreement": {"margin": 0.7, "all methods": {"on_each_member's_sign": {"agree": 4, "disagree": 0}, "on_each_pair's_order": {"agree": 6, "disagree": 0}}, "DD-r²SCAN against HSE06": {"on_each_member's_sign": {"agree": 4, "disagree": 0}, "on_each_pair's_order": {"agree": 6, "disagree": 0}, "mean_difference": 0.05, "mean_absolute_difference_as_percent_of_the_mean_size": 0.5, "mean_absolute_difference_in_changes_between_members_as_percent_of_their_mean_size": 1.4}, "r²SCAN against HSE06": {"on_each_member's_sign": {"agree": 4, "disagree": 0}, "on_each_pair's_order": {"agree": 6, "disagree": 0}, "mean_difference": 0.375, "mean_absolute_difference_as_percent_of_the_mean_size": 3.7, "mean_absolute_difference_in_changes_between_members_as_percent_of_their_mean_size": 3.1}}}]}